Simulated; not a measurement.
{"film": "amorphous Ga–Zn oxide (Ga:Zn = 1:1)", "defect": "one Cl in place of an O", "series": "Cl atoms in place of O in amorphous Ga–Zn oxide (Ga:Zn = 1:1), from site to site", "method": "Plane-wave PAW DFT in our DFT code, at the one k-point (¼, ¼, ¼) and at the film's own fixed lattice. r²SCAN found the structures, with the middle of a smooth cutoff at 330 eV in the searches and then at 540 eV. HSE06, DD-PBE0 and HISS are single points at those structures, at 510 eV. DD-PBE0 has 1/ε∞ = 0.306 of exact exchange, by the film's calculated ε∞, and HISS is a double range-separated hybrid. An even number of electrons was relaxed without spin, and then tested for a lower magnetic state in r²SCAN, but not in the hybrids. \"HSE06, relaxed\" is no single point, but has each structure converged again in HSE06. At each charge DFT relaxed starting structures about the site. Where a first round of those gave a form of the wanted sort, with an even number of electrons, a learned potential proposed more. The lowest form of that sort was taken, which needn't be the lowest in the cell. Where hops were searched, it then settled, step by step, into any lower minimum that it reaches with its charge kept, either over less than 0.2 eV or, if that minimum is no hop away, by a way no higher than its lowest hop. The film wasn't annealed about it. At +1 it's the ion Cl⁻ at the chosen O's site, or within 2.5 Å of it. At −1, r²SCAN searched for a form that traps two further electrons on metals, of which one lies within 4.2 Å of that site or of the ion. Where there is none, or the level (+1/−1) lies over the conduction edge, it's a shallow donor as far as this search shows, and any such trap is at most metastable. Its starts had the ion at or beside its site, so that form and level are for an ion that has had no time to diffuse away. Parting into a neutral vacancy and a distant ion is often lower, and is estimated apart, where both were calculated. That adds the vacancy's formation energy to that of the added ion that is its cell's lowest in r²SCAN, with no interaction or barrier. Charge 0 wasn't searched, since all three traps of one electron that we tested gave it to the band in a larger cell. A hop moves the defect by over 1.5 Å, or changes which anions are bonded to each other. It keeps its charge all the way, and in r²SCAN has a barrier back of at least 0.15 eV. Ways on which the charge leaves for a band weren't aimed at, and don't count. A move of under 2.5 Å counts only if the ion both loses a metal and gains one. Changing places with an O was hardly searched. A hop may only cross the void that it's in, and leaving that can take several times as much, so the lowest doesn't show how mobile it is. Its hops were aimed at places between the film's atoms. Most leave its own site vacant, though an O may move in. Those by way of a second vacancy, which may be far lower, weren't searched. A hop's barrier is r²SCAN's highest saddle over the start, with no zero-point energy or correction for images. Where it has several, those within 0.1 eV of that one were tested too, and some lower ones, as where its prefactor is large. Its rate adds the waiting time over any of them that lengthens the wait by a quarter or more in some method. An untested one may still be the slowest. A rate is along that one way, and counts no time in any minimum but the start. A hop's end may fall further. A single hop may be undone, so these aren't the activation energies of diffusion. Climbing-image nudged elastic bands (NEBs) ran towards the likeliest neighbouring minima. A saddle was sought at each hump, and any that converged was relaxed down both sides, until saddles, or NEBs with no hump, joined the two ends, or a few rounds had run. The lowest hops found are given, with each sort of end in turn. Rates are from harmonic transition-state theory with quantum modes and no thermal expansion, times Skodje and Truhlar's tunnelling factor for a parabolic barrier. A prefactor is one saddle's rate divided by exp(−barrier/kT), so it includes the zero-point energy, which the barrier leaves out. Every method's rate has r²SCAN's prefactor, in which any other mode within 15 cm⁻¹ of zero counts as 15. The modes are the whole cell's, at the lower cutoff. Structures and charges are r²SCAN's. A way that was still unjoined after a few rounds of NEBs was dropped, unless those put it under every joined hop, in which case more were run. In, Ga and Zn count as bonded to O, F or N within 2.65, 2.35 and 2.5 Å, and to Cl within 0.35 more. Two anions are bonded within 2.1 Å, or 2.3 with Cl. A metal's count of O leaves out an added O₂. Its bond to O is broken or made if it passes that length by 0.15 Å on both sides.", "film's_making": "The film is modelled by 8 cubic, periodic and stoichiometric cells of 162 atoms, with no surface and no hydrogen of their own. A learned potential cooled each from a melt, at 10 K/ps from 1,900 to 700 K, at no pressure. r²SCAN relaxed the cells to zero pressure, though a cube keeps a shear stress of about 1 GPa, and aged them: it put a vacancy (neutral, and +2) or a proton at each O, or a hydride beside each metal atom, relaxed, undid that and relaxed again, and kept any form that was over 0.04 eV lower with no O–O or metal–metal bond. A wider search can still find lower ones. A sputtered or ALD film isn't made so, and its structure may differ.", "known_errors": "At 14 sites of seven such defects in two compositions, r²SCAN's search was repeated with about twice the starts and paths. Two, of F and Cl in an O's place, found lower starts and hadn't ended. Of the others' 14 lowest barriers, eight stayed within 0.05 eV, and six fell, by 3 to 23%, so a lower hop is often missed. Converged again in cells four times as large, in r²SCAN at the lower cutoff, 13 barriers moved by 0.06 eV (root mean square; 4% of their mean), and one of them by about 20%. Another, which moves 26 atoms, didn't converge there. At the same structures, 94 r²SCAN barriers, none of them O₂'s, differed in VASP by 0.05 eV (root mean square; 4% of their mean), and the oxide ion's by 9%. Against the RPA at the same structures, 131 barriers of F, Cl, N₂ and the oxide ion differed by 8% in r²SCAN, 4% in HSE06, 5% in DD-PBE0 and 14% in HISS (root mean squares, over their mean of 1.3 eV). These defects' prefactors weren't tested, and nor was the harmonic approximation.", "lab_check": "We know of no measured barrier or rate that is surely this defect's, so these values are unchecked.", "cell": {"atoms": "Ga36 Zn36 O90", "side_Å": 12.64, "film's_density_g/cm³": 5.17}, "site": "cell 4, site 72 (Ga2Zn), an O that was chosen at random, apart from its cell's others", "charges": [{"charge": "+1", "start": {"it_is": "a chloride ion", "its_anions": [{"atom": "Cl", "its_metals_(and_how_many_O_each_has)": "Zn at 2.28 Å (3 O), Ga at 2.39 Å (3 O), Zn at 2.54 Å (3 O)", "Bader_charge_e": -0.65}]}, "search": "54 relaxations at neighbouring places, 31 NEBs and 23 saddles, some of which may be the same", "hops": [{"hop": "Cl moves to another place", "its_move_Å": 4.3, "its_metals": {"kept": "none", "lost": "GaZn2", "gained": "GaZn2"}, "from_its_site_at_the_start_and_the_end_Å": [0.7, 4.6], "an_O_ends_within_1_Å_of_where_it_was": false, "saddles_on_the_way": 3, "film's_change": {"furthest_move": "Cl by 4.30 Å", "move_over_0.5_Å": "1 Cl, 8 O, 2 Ga and 7 Zn", "bonds_broken": "1 Ga–O and 6 Zn–O", "bonds_made": "3 Ga–O and 8 Zn–O"}, "saddle": {"its_unstable_mode_moves_most": "Cl", "its_anions": [{"atom": "Cl", "its_metals_(and_how_many_O_each_has)": "Zn at 2.39 Å (4 O), Ga at 2.70 Å (4 O), Zn at 2.76 Å (4 O), Zn at 2.85 Å (3 O)", "Bader_charge_e": -0.68}], "atoms_within_3.5_Å_of_the_moving_Cl_xyz": "Cl 0.00 0.00 0.00; Zn 0.99 -1.68 1.38; Ga 1.33 1.91 1.36; Zn -1.25 2.41 0.48; O 0.22 -1.88 -2.09; Zn -1.84 -1.80 1.23; O 0.49 1.09 -2.61; O 0.64 2.91 -0.12; O -0.49 -1.39 2.59; O -0.39 2.00 2.19; O 1.72 0.42 2.44; Ga -0.29 0.36 3.18; Zn -1.69 -1.78 -2.15; O 0.06 -3.30 0.51; O -2.68 -2.02 -0.46; Ga 1.29 2.54 -1.85; Ga 1.28 -0.61 -3.18", "imaginary_wavenumber_cm⁻¹": 92}, "end": {"it_is": "a chloride ion", "its_anions": [{"atom": "Cl", "its_metals_(and_how_many_O_each_has)": "Ga at 2.37 Å (4 O), Zn at 2.40 Å (3 O), Zn at 2.76 Å (4 O)", "Bader_charge_e": -0.64}]}, "end_over_the_start_eV": {"r²SCAN": 0.69, "HSE06": 0.74, "DD-PBE0": 0.73, "HISS": 0.8, "HSE06, relaxed": 0.74}, "barrier_eV": {"r²SCAN": 1.43, "HSE06": 1.51, "DD-PBE0": 1.54, "HISS": 1.72, "HSE06, relaxed": 1.51}, "barrier's_range_across_methods": {"eV": 0.3, "percent_of_their_mean": 19}, "zero-point_change_eV": -0.05, "rates": {"100 °C": {"prefactor_THz": 0.52, "log10_of_the_rate_per_second": {"r²SCAN": -7.6, "HSE06": -8.6, "DD-PBE0": -9.1, "HISS": -11.6, "HSE06, relaxed": -8.6}, "range_in_decades": 4.0}, "250 °C": {"prefactor_THz": 0.36, "log10_of_the_rate_per_second": {"r²SCAN": -2.2, "HSE06": -3.0, "DD-PBE0": -3.3, "HISS": -5.1, "HSE06, relaxed": -3.0}, "range_in_decades": 2.8}, "400 °C": {"prefactor_THz": 0.31, "log10_of_the_rate_per_second": {"r²SCAN": 0.8, "HSE06": 0.2, "DD-PBE0": 0.0, "HISS": -1.4, "HSE06, relaxed": 0.2}, "range_in_decades": 2.2}}, "notes": ["Much of the cell rearranges on the way, so its barrier and prefactor may depend strongly on the cell's size."]}], "barriers_of_the_other_hops_that_were_found,_in_r²SCAN_at_the_lower_cutoff_eV": [1.47, 3.2], "notes": ["While its hops were searched, it settled 0.10 eV under the first search's lowest form, in r²SCAN, and they start from there."]}], "note_on_the_runs": "A run of rough relaxations has up to four, with the time of all and the steps of the longest.", "run_times": ["rough r²SCAN relaxations of a search, in our DFT code, 15 runs (162 atoms): 301 to 1,502 s each on 4 vCPUs (AMD EPYC, AMD EPYC 9755, Intel Xeon).", "rough r²SCAN bands, with their saddles and descents, in our DFT code, 31 runs (162 atoms): 221 to 2,466 s each on 4 vCPUs (AMD EPYC, AMD EPYC 9755, Intel Xeon).", "r²SCAN saddle search and single point, in our DFT code (162 atoms): 285 s on 8 vCPUs (AMD EPYC 9755).", "single points in HSE06, DD-PBE0, HISS, with the search for lower states, in our DFT code, 2 runs (162 atoms): 38 to 59 s each on one H100.", "HSE06 saddle search and single point, in our DFT code (162 atoms): 26 s on one H100.", "r²SCAN relaxation and single point, in our DFT code (162 atoms): 237 s on 8 vCPUs (AMD EPYC 9755).", "HSE06 relaxation and single point, in our DFT code (162 atoms): 29 s on one H100.", "the whole cell's rough r²SCAN force constants, by finite differences, in our DFT code, 2 runs (162 atoms): 156 to 157 s each on one H100."]}